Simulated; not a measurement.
{"material": "P6₃/mmc AgAlO₂(11-20) on Pnma SrCaSi(101)", "family": "junctions of semiconductors and insulators", "design": {"substrate": "SrCaSi", "film": "AgAlO2", "fit": 1}, "method": "One abrupt interface between two stoichiometric slabs in vacuum, at 0 K, with the film strained to the substrate. Indices are on the axes of each space group's standard setting. Each crystal was relaxed beforehand in r²SCAN+rVV10 in VASP. The learned potential PET-MAD ranked its faces and endings, and with D3 chose the arrangement, and but for magnetic metals and some other magnets set the film's thinning and inner displacements and each slab's far face, which DFT holds as they are. r²SCAN+rVV10 in our DFT code (PAW, 480 eV, dipole correction) relaxed up to 6 Å on each side of the interface, and the same atoms of each slab alone, for up to three pairs of endings. The values are those of the pair with the highest work of separation less the cost of its two cuts, which is the potential's less what the bare slabs gain in DFT. Band edges are those of the unstrained bulk crystals in HSE06, plus any spin–orbit shift from r²SCAN in VASP, lined up by the atoms' potentials in each slab's middle, and followed to the interface along any field there.", "check_against_measurements": {"summary": "The valence offsets were compared with published measurements on 103 pairs, whatever face was measured, and the conduction offsets on 40, many of them derived from measured gaps. They were 0.91 and 0.93 eV off (root mean square). Half of the valence offsets were within 0.38 eV, but 19 missed by over 1 eV, and the worst by 3.9 eV. Sorted afterwards, those with a face that is said to be made neutral by a partly filled plane, or with a warning of a field, did no better than predicting no change, and those with a gap of over 6 eV were about 1.2 eV off. The work and the dipole are unchecked. About a fifth of the library was added after this comparison: most of its magnets, ordered alloys and semimetals, every crystal of over 24 atoms, and those with Pr, Nd or a noble gas.", "properties": {"valence offset": {"bar": "missed, with a mean error in a change of 0.92 eV, against a bar of 0.35 and 1.76 for predicting no change", "least_change_taken_as_resolved": "0.95 eV"}, "conduction offset": {"bar": "missed, with a mean error in a change of 0.70 eV, against a bar of 0.35 and 1.42 for predicting no change", "least_change_taken_as_resolved": "0.95 eV"}}}, "warnings": ["Nothing tests how far the two crystals would react in time, or whether this interface could be grown. Other faces, endings or oxygen contents can give very different values."], "caution": "Some of these results are doubtful; see the notes after them.", "substrate": {"formula": "SrCaSi", "space_group": "Pnma", "lattice_lengths_A": [8.066, 4.911, 9.105], "face": "(101)", "cells_in_the_ending": 1, "outer_planes_before_relaxing": "Sr₂Si, Ca at 0.7 Å, Si at 1.3 Å, Ca at 1.6 Å", "on_the_relaxed_bare_face": "each element's outermost atom lies at a depth of 0.0 Å for Sr, 0.5 Å for Si and 0.9 Å for Ca", "hse06_gap_eV": 0.84, "r2scan_rvv10_gap_without_spin_orbit_coupling_eV": 0.67, "spin_orbit_coupling_included": true, "bare_ionisation_energy_eV": 3.09, "bare_electron_affinity_eV": 2.25}, "film": {"formula": "AgAlO2", "space_group": "P6_3/mmc", "lattice_lengths_A": [2.869, 2.869, 12.224], "face": "(11-20)", "cells_in_the_ending": 1, "outer_planes_before_relaxing": "Ag₂Al₂O₄, Ag₂Al₂O₄ at 1.4 Å, Ag₂Al₂O₄ at 2.9 Å", "on_the_relaxed_bare_face": "each element's outermost atom lies at a depth of 0.0 Å for Ag, 0.1 Å for O and 0.4 Å for Al", "note": "The lattice lengths are the unstrained crystal's, and the bare levels the strained film's.", "hse06_gap_eV": 2.88, "r2scan_rvv10_gap_without_spin_orbit_coupling_eV": 1.92, "spin_orbit_coupling_included": true, "bare_ionisation_energy_eV": 6.07, "bare_electron_affinity_eV": 3.19}, "fit": "1 cell of AgAlO₂(11-20) on 1 of SrCaSi(101), with [1-100] along [010], in 59.7 Å² and 152 atoms; the film is strained by −0.5% and −1.2% in the plane and +0.6% along its normal", "values": {"valence_offset_eV": -2.17, "conduction_offset_eV": -0.13, "work_of_separation_J_per_m2": 2.08, "shortest_distance_across_A": 2.23, "interface_dipole_eV": 0.81, "alignment": "between types I and II, as the two conduction edges are nearly level"}, "standard_errors": {}, "definitions": {"valence_offset_eV": "The film's valence edge less the substrate's.", "conduction_offset_eV": "The film's conduction edge less the substrate's.", "work_of_separation_J_per_m2": "The energy to part the interface into two relaxed slabs, with the film still strained.", "shortest_distance_across_A": "The shortest distance between an atom of the substrate and one of the film.", "interface_dipole_eV": "How far joining raises the film's levels against the substrate's, from where a common vacuum level puts them."}, "search": ["the learned potential PET-MAD, with D3's dispersion, relaxed 32 placings, and has a work of separation of 2.15 J/m² for this one", "SrCaSi ends, before relaxing and in one cell of its face, in Sr₂Si, Ca at 0.7 Å, Si at 1.3 Å, Ca at 1.6 Å", "AgAlO₂ ends, before relaxing and in one cell of its face, in Ag₂Al₂O₄, Ag₂Al₂O₄ at 1.4 Å, Ag₂Al₂O₄ at 2.9 Å"], "other_endings": [], "bonding": "shortest distance across 2.23 Å (O–Ca, the film's atom first); contacts within 1.17 times their covalent radii and 0.7 Å of both atoms' shortest: O–Ca 1.7 per nm² at 2.23 Å, O–Sr 6.7 per nm² at 2.36–2.48 Å, Ag–Si 6.7 per nm² at 2.46–2.72 Å, Ag–Ca 1.7 per nm² at 2.86 Å", "structure": {"cell_A": [[4.911, 0.0, 0.0], [0.0, 12.164, 0.0], [0.0, 0.0, 56.0]], "symbols": "Sr Si Sr Ca Si Ca Ca Si Ca Sr Si Sr Sr Si Sr Ca Si Ca Ca Si Ca Sr Si Sr Sr Si Sr Ca Si Ca Ca Si Ca Sr Si Sr Sr Si Sr Ca Si Ca Ca Si Ca Sr Si Sr Ag Ag Al Al O O O O Ag Ag Al Al O O O O Ag Ag Al Al O O O O Ag Ag Al Al O O O O Ag Ag Al Al O O O O Ag Ag Al Al O O O O Ag Ag Al Al O O O O Ag Ag Al Al O O O O Ag Ag Al Al O O O O Ag Ag Al Al O O O O Ag Ag Al Al O O O O Ag Ag Al Al O O O O Ag Ag Al Al O O O O", "substrate_atoms": 48, "positions_from_the_learned_potential_A": [[3.69, 10.85, 6.95], [1.23, 0.93, 7.4], [1.22, 4.0, 7.46], [3.68, 7.08, 7.78], [1.22, 8.58, 8.34], [3.69, 1.68, 8.76], [1.23, 11.29, 9.67], [3.68, 4.64, 9.74], [1.23, 6.3, 10.39], [3.68, 8.87, 10.96], [3.69, 12.09, 11.28], [1.23, 2.49, 11.19], [3.68, 5.22, 13.1], [1.23, 7.81, 13.11], [1.23, 11.07, 13.36], [3.68, 1.49, 13.82], [1.23, 3.18, 14.39], [3.68, 8.58, 14.72], [1.23, 5.99, 15.61], [3.68, 11.4, 15.93], [1.23, 0.92, 16.5], [3.68, 3.51, 16.97], [3.68, 6.77, 17.21], [1.23, 9.36, 17.23], [3.68, 12.03, 19.13], [1.23, 2.46, 19.15], [1.23, 5.72, 19.39], [3.68, 8.31, 19.86], [1.23, 9.99, 20.43], [3.68, 3.24, 20.75], [1.23, 0.65, 21.64], [3.68, 6.05, 21.97], [1.23, 7.74, 22.54], [3.68, 10.32, 23.01], [3.68, 1.42, 23.25], [1.23, 4.01, 23.26], [3.7, 6.66, 25.13], [1.16, 9.33, 25.15], [1.21, 0.46, 25.48], [3.71, 3.08, 25.88], [1.24, 4.65, 26.36], [3.57, 10.08, 26.76], [1.25, 7.41, 27.45], [3.76, 0.8, 27.8], [1.54, 2.52, 28.69], [4.29, 5.09, 29.4], [3.64, 8.15, 29.15], [0.56, 10.79, 29.6], [1.01, 7.59, 49.05], [3.99, 1.51, 49.05], [2.5, 10.63, 48.68], [2.49, 4.55, 48.67], [1.04, 9.7, 48.97], [3.95, 11.57, 48.98], [3.95, 3.62, 48.97], [1.04, 5.48, 48.98], [3.39, 7.6, 47.54], [1.61, 1.51, 47.54], [0.04, 10.64, 47.6], [0.04, 4.55, 47.61], [3.37, 9.66, 47.44], [1.62, 11.61, 47.45], [1.62, 3.58, 47.44], [3.37, 5.53, 47.45], [0.9, 7.6, 46.08], [4.1, 1.51, 46.08], [2.5, 10.64, 45.99], [2.49, 4.55, 45.99], [0.87, 9.69, 46.06], [4.12, 11.58, 46.06], [4.11, 3.61, 46.06], [0.87, 5.5, 46.06], [3.33, 7.6, 44.62], [1.66, 1.51, 44.62], [0.04, 10.64, 44.62], [0.04, 4.56, 44.62], [3.32, 9.68, 44.59], [1.67, 11.59, 44.59], [1.67, 3.6, 44.59], [3.32, 5.51, 44.59], [0.86, 7.6, 43.16], [4.13, 1.51, 43.16], [2.5, 10.64, 43.16], [2.49, 4.55, 43.17], [0.86, 9.69, 43.17], [4.13, 11.58, 43.16], [4.13, 3.61, 43.17], [0.86, 5.5, 43.16], [3.32, 7.6, 41.72], [1.67, 1.51, 41.72], [0.04, 10.64, 41.72], [0.04, 4.55, 41.72], [3.31, 9.69, 41.72], [1.68, 11.58, 41.72], [1.67, 3.61, 41.72], [3.31, 5.5, 41.72], [0.86, 7.6, 40.28], [4.13, 1.51, 40.28], [2.5, 10.64, 40.28], [2.49, 4.55, 40.28], [0.86, 9.69, 40.28], [4.13, 11.58, 40.28], [4.13, 3.61, 40.28], [0.86, 5.5, 40.28], [3.32, 7.6, 38.83], [1.67, 1.51, 38.83], [0.04, 10.64, 38.83], [0.04, 4.55, 38.84], [3.31, 9.69, 38.84], [1.68, 11.58, 38.83], [1.67, 3.61, 38.84], [3.31, 5.5, 38.83], [0.86, 7.6, 37.39], [4.13, 1.51, 37.39], [2.5, 10.64, 37.39], [2.49, 4.55, 37.39], [0.86, 9.69, 37.39], [4.13, 11.58, 37.39], [4.13, 3.61, 37.39], [0.86, 5.5, 37.39], [3.32, 7.58, 35.89], [1.67, 1.5, 35.93], [0.08, 10.63, 35.96], [4.9, 4.56, 35.98], [3.37, 9.67, 36.0], [1.72, 11.57, 35.96], [1.61, 3.59, 35.94], [3.27, 5.48, 35.9], [0.88, 7.6, 34.39], [4.12, 1.48, 34.43], [2.6, 10.58, 34.61], [2.38, 4.51, 34.51], [0.97, 9.67, 34.52], [4.21, 11.55, 34.49], [4.01, 3.59, 34.46], [0.78, 5.52, 34.5], [3.68, 7.6, 31.67], [1.65, 1.46, 32.96], [0.18, 10.55, 33.05], [4.78, 4.68, 33.17], [3.53, 9.5, 33.21], [1.78, 11.57, 33.14], [1.41, 3.51, 33.06], [3.11, 5.35, 32.91], [1.26, 7.73, 30.28], [3.7, 1.08, 30.23], [2.7, 10.48, 32.01], [2.01, 4.57, 31.72], [1.19, 9.72, 31.6], [4.12, 11.41, 31.58], [2.43, 3.9, 30.2], [0.44, 5.33, 31.59]], "relaxed_positions_A": [[3.69, 10.85, 6.95], [1.23, 0.93, 7.4], [1.22, 4.0, 7.46], [3.68, 7.08, 7.78], [1.22, 8.58, 8.34], [3.69, 1.68, 8.76], [1.23, 11.29, 9.67], [3.68, 4.64, 9.74], [1.23, 6.3, 10.39], [3.68, 8.87, 10.96], [3.69, 12.09, 11.28], [1.23, 2.49, 11.19], [3.68, 5.22, 13.1], [1.23, 7.81, 13.11], [1.23, 11.07, 13.36], [3.68, 1.49, 13.82], [1.23, 3.18, 14.39], [3.68, 8.58, 14.72], [1.23, 5.99, 15.61], [3.68, 11.4, 15.93], [1.23, 0.92, 16.5], [3.68, 3.51, 16.97], [3.68, 6.77, 17.21], [1.23, 9.36, 17.23], [3.68, 12.03, 19.13], [1.23, 2.46, 19.15], [1.23, 5.72, 19.39], [3.68, 8.31, 19.86], [1.23, 9.99, 20.43], [3.68, 3.24, 20.75], [1.23, 0.65, 21.64], [3.68, 6.05, 21.97], [1.23, 7.74, 22.54], [3.68, 10.32, 23.01], [3.68, 1.42, 23.25], [1.23, 4.01, 23.26], [3.7, 6.67, 25.12], [1.16, 9.32, 25.17], [1.21, 0.47, 25.48], [3.71, 3.09, 25.88], [1.23, 4.66, 26.38], [3.56, 10.08, 26.81], [1.26, 7.4, 27.47], [3.78, 0.81, 27.84], [1.55, 2.55, 28.67], [4.28, 5.12, 29.37], [3.6, 8.2, 29.22], [0.57, 10.83, 29.61], [1.02, 7.59, 49.05], [4.0, 1.5, 49.05], [2.51, 10.63, 48.68], [2.51, 4.55, 48.68], [1.06, 9.69, 48.98], [3.96, 11.56, 48.98], [3.96, 3.61, 48.98], [1.05, 5.48, 48.98], [3.4, 7.59, 47.54], [1.62, 1.51, 47.54], [0.05, 10.63, 47.61], [0.05, 4.55, 47.61], [3.38, 9.65, 47.45], [1.63, 11.6, 47.45], [1.63, 3.57, 47.45], [3.38, 5.52, 47.45], [0.91, 7.59, 46.08], [4.11, 1.51, 46.08], [2.51, 10.63, 45.99], [2.5, 4.55, 45.99], [0.89, 9.68, 46.06], [4.13, 11.57, 46.06], [4.13, 3.6, 46.06], [0.89, 5.49, 46.06], [3.34, 7.59, 44.62], [1.67, 1.51, 44.62], [0.05, 10.63, 44.63], [0.05, 4.55, 44.63], [3.33, 9.68, 44.59], [1.69, 11.58, 44.59], [1.68, 3.59, 44.59], [3.33, 5.5, 44.59], [0.87, 7.59, 43.17], [4.14, 1.51, 43.17], [2.51, 10.63, 43.17], [2.5, 4.55, 43.17], [0.87, 9.68, 43.17], [4.15, 11.58, 43.17], [4.14, 3.6, 43.17], [0.87, 5.5, 43.17], [3.33, 7.59, 41.72], [1.68, 1.51, 41.72], [0.05, 10.63, 41.72], [0.05, 4.55, 41.72], [3.32, 9.68, 41.72], [1.69, 11.58, 41.72], [1.69, 3.6, 41.72], [3.33, 5.5, 41.72], [0.87, 7.59, 40.28], [4.14, 1.51, 40.28], [2.51, 10.63, 40.28], [2.5, 4.55, 40.28], [0.87, 9.68, 40.28], [4.15, 11.58, 40.28], [4.14, 3.6, 40.28], [0.87, 5.5, 40.28], [3.33, 7.59, 38.84], [1.68, 1.51, 38.84], [0.05, 10.63, 38.84], [0.05, 4.55, 38.84], [3.32, 9.68, 38.84], [1.69, 11.58, 38.84], [1.69, 3.6, 38.84], [3.33, 5.5, 38.84], [0.87, 7.59, 37.39], [4.14, 1.51, 37.39], [2.51, 10.63, 37.39], [2.5, 4.55, 37.39], [0.87, 9.68, 37.39], [4.15, 11.58, 37.39], [4.14, 3.6, 37.39], [0.87, 5.5, 37.39], [3.33, 7.57, 35.87], [1.68, 1.49, 35.91], [0.1, 10.62, 35.96], [4.91, 4.55, 35.98], [3.38, 9.66, 36.01], [1.74, 11.57, 35.96], [1.62, 3.58, 35.94], [3.28, 5.48, 35.91], [0.88, 7.59, 34.35], [4.14, 1.47, 34.42], [2.61, 10.57, 34.6], [2.39, 4.49, 34.51], [0.98, 9.65, 34.53], [4.23, 11.55, 34.51], [4.03, 3.57, 34.47], [0.78, 5.51, 34.5], [3.58, 7.53, 31.68], [1.68, 1.43, 32.9], [0.19, 10.54, 33.04], [4.79, 4.66, 33.17], [3.53, 9.5, 33.23], [1.81, 11.55, 33.14], [1.44, 3.49, 33.09], [3.11, 5.34, 32.92], [1.16, 7.78, 30.3], [3.6, 1.03, 30.28], [2.72, 10.44, 31.99], [2.02, 4.54, 31.73], [1.19, 9.72, 31.63], [4.14, 11.41, 31.61], [2.48, 3.85, 30.23], [0.44, 5.26, 31.58]], "largest_force_eV_per_A": 0.056}, "notes_on_the_results": {"warnings": ["The joined cell has rearranged, moving an atom of O in AgAlO₂ by 2.2 Å, and another search could end elsewhere.", "The crystals have begun to react or mix, and the values include that. These atoms have lost at least half of their shortest bonds to their own crystal, and are bonded to the other: 2 Ag of AgAlO₂ (from O to Si) and 1 O of AgAlO₂ (from Al to Ca)."]}, "run_times": ["structure search with the learned potential PET-MAD and D3 (152 atoms): 500 s on 16 vCPUs (AMD EPYC).", "r²SCAN+rVV10 potentials and edges of a bulk crystal in our DFT code, 2 runs (8 to 12 atoms): 3 to 6 s each on 16 vCPUs (AMD EPYC).", "HSE06 band edges of a bulk crystal in our DFT code, 2 runs (8 to 12 atoms): 8 to 9 s each on 16 vCPUs (AMD EPYC).", "r²SCAN+rVV10 relaxation of a slab in our DFT code, 3 runs (48 to 152 atoms): 33 to 1,028 s each on 16 vCPUs (AMD EPYC, Intel Xeon).", "r²SCAN+rVV10 single point of a slab in our DFT code, 3 runs (48 to 152 atoms): 44 to 222 s each on 16 vCPUs (Intel Xeon)."]}